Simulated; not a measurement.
{"film": "amorphous Ga₂O₃", "defect": "an added O₂ molecule", "series": "O₂ molecules in amorphous Ga₂O₃, from site to site", "method": "Plane-wave PAW DFT in our DFT code, at the one k-point (¼, ¼, ¼) and at the film's own fixed lattice. r²SCAN found the structures, with the middle of a smooth cutoff at 330 eV in the searches and then at 540 eV. HSE06, DD-PBE0 and HISS are single points at those structures, at 510 eV. DD-PBE0 has 1/ε∞ = 0.307 of exact exchange, by the film's calculated ε∞, and HISS is a double range-separated hybrid. An even number of electrons was relaxed without spin, and then tested for a lower magnetic state in r²SCAN, but not in the hybrids. \"HSE06, relaxed\" is no single point, but has each structure converged again in HSE06. At each charge DFT relaxed starting structures about the site. Where a first round of those gave a form of the wanted sort, with an even number of electrons, a learned potential proposed more. The lowest form of that sort was taken, which needn't be the lowest in the cell. Where hops were searched, it then settled, step by step, into any lower minimum that it reaches with its charge kept, either over less than 0.2 eV or, if that minimum is no hop away, by a way no higher than its lowest hop. The film wasn't annealed about it. The two added O stay bonded: as a molecule at 0, a superoxide at −1 and a peroxide at −2. Unlike other even forms, the molecule was relaxed with spin, as a triplet, and has to keep at least 1.4 of its spin of 2 on its own atoms. Two separate added O may lie lower, and so may the charge −4, as two oxide ions. The first starts lay within about 3.5 Å of the chosen O, and were followed wherever they relaxed to. No dispersion correction was added, which would lower a molecule's energy in the film. Its turning and rattling are treated as harmonic vibrations, which is crude in a wide void. A hop moves the defect by over 1.5 Å, or changes which anions are bonded to each other. It keeps its charge all the way, and in r²SCAN has a barrier back of at least 0.15 eV. Ways on which the charge leaves for a band weren't aimed at, and don't count. A hop may only cross the void that it's in, and leaving that can take several times as much, so the lowest doesn't show how mobile it is. It starts beside its cell's widest void, so the barriers to leaving that are probably higher than those between narrower places. Only the triplet's moves to other voids were aimed at, and at most sites only to those in which the molecule has at least 1.6 of its spin. That shuts out narrow voids, and any where it shares its spin with the film's O. A way counts if it keeps 1.4 at every minimum, though it may have less at a saddle. Splitting, or bonding to the film's O as a singlet, may be easier. A hop's barrier is r²SCAN's highest saddle over the start, with no zero-point energy or correction for images. Where it has several, those within 0.1 eV of that one were tested too, and some lower ones, as where its prefactor is large. Its rate adds the waiting time over any of them that lengthens the wait by a quarter or more in some method. An untested one may still be the slowest. A rate is along that one way, and counts no time in any minimum but the start. A hop's end may fall further. A single hop may be undone, so these aren't the activation energies of diffusion. Climbing-image nudged elastic bands (NEBs) ran towards the likeliest neighbouring minima. A saddle was sought at each hump, and any that converged was relaxed down both sides, until saddles, or NEBs with no hump, joined the two ends, or a few rounds had run. The lowest hops found are given, with each sort of end in turn. Rates are from harmonic transition-state theory with quantum modes and no thermal expansion, times Skodje and Truhlar's tunnelling factor for a parabolic barrier. A prefactor is one saddle's rate divided by exp(−barrier/kT), so it includes the zero-point energy, which the barrier leaves out. Every method's rate has r²SCAN's prefactor, in which any other mode within 15 cm⁻¹ of zero counts as 15. The modes are the whole cell's, at the lower cutoff. Structures and charges are r²SCAN's. A way that was still unjoined after a few rounds of NEBs was dropped, unless those put it under every joined hop, in which case more were run. In, Ga and Zn count as bonded to O, F or N within 2.65, 2.35 and 2.5 Å, and to Cl within 0.35 more. Two anions are bonded within 2.1 Å, or 2.3 with Cl. A metal's count of O leaves out an added O₂. Its bond to O is broken or made if it passes that length by 0.15 Å on both sides.", "film's_making": "The film is modelled by 8 cubic, periodic and stoichiometric cells of 180 atoms, with no surface and no hydrogen of their own. A learned potential cooled each from a melt, at 10 K/ps from 1,900 to 700 K, at no pressure. r²SCAN relaxed the cells to zero pressure, though a cube keeps a shear stress of about 1 GPa, and aged them: it put a vacancy (neutral, and +2) or a proton at each O, or a hydride beside each metal atom, relaxed, undid that and relaxed again, and kept any form that was over 0.04 eV lower with no O–O or metal–metal bond. A wider search can still find lower ones. A sputtered or ALD film isn't made so, and its structure may differ.", "known_errors": "At 14 sites of seven such defects in two compositions, r²SCAN's search was repeated with about twice the starts and paths. Two, of F and Cl in an O's place, found lower starts and hadn't ended. Of the others' 14 lowest barriers, eight stayed within 0.05 eV, and six fell, by 3 to 23%, so a lower hop is often missed. Converged again in cells four times as large, in r²SCAN at the lower cutoff, 13 barriers moved by 0.06 eV (root mean square; 4% of their mean), and one of them by about 20%. Another, which moves 26 atoms, didn't converge there. At the same structures, 94 r²SCAN barriers, none of them O₂'s, differed in VASP by 0.05 eV (root mean square; 4% of their mean), and the oxide ion's by 9%. Against the RPA at the same structures, 131 barriers of F, Cl, N₂ and the oxide ion differed by 8% in r²SCAN, 4% in HSE06, 5% in DD-PBE0 and 14% in HISS (root mean squares, over their mean of 1.3 eV). These defects' prefactors weren't tested, and nor was the harmonic approximation.", "lab_check": "We know of no measured barrier or rate that is surely this defect's, so these values are unchecked.", "cell": {"atoms": "Ga72 O108", "side_Å": 12.91, "film's_density_g/cm³": 5.26}, "site": "cell 6, site 110, an O that was chosen beside its cell's widest void", "charges": [{"charge": "0", "start": {"it_is": "a triplet O₂ molecule", "bonds": ["O–O at 1.207 Å"], "its_anions": [{"atom": "O", "its_metals_(and_how_many_O_each_has)": "none", "Bader_charge_e": -0.01, "spin": 0.97}, {"atom": "O", "its_metals_(and_how_many_O_each_has)": "none", "Bader_charge_e": -0.06, "spin": 0.91}]}, "other_charges'_lowest_forms,_with_electrons_at_the_conduction_edge": {"−1": {"away_Å": 4.7, "over_this_start,_with_that_move_but_no_barrier_eV": {"r²SCAN": -0.66, "HSE06": -0.87, "DD-PBE0": -1.42, "HISS": -1.36, "HSE06, relaxed": -0.94}}, "−2": {"away_Å": 4.6, "over_this_start,_with_that_move_but_no_barrier_eV": {"r²SCAN": -1.39, "HSE06": -1.85, "DD-PBE0": -2.92, "HISS": -2.73, "HSE06, relaxed": -1.96}}}, "search": "12 relaxations at neighbouring places, 11 NEBs and 2 saddles, some of which may be the same", "hops": "None with a converged saddle, and its charge and spin kept all the way, was found within about 3.5 eV, which doesn't show that there is none.", "notes": ["In r²SCAN, HSE06, DD-PBE0, HISS and relaxed HSE06, another charge's lowest form lies under this one, so it may sooner change its charge in a film that has free electrons. Doing so in place may take more."]}], "note_on_the_runs": "A run of rough relaxations has up to four, with the time of all and the steps of the longest.", "run_times": ["rough r²SCAN relaxations of a search, in our DFT code, 3 runs (182 atoms): 1,108 to 1,947 s each on 8 vCPUs (AMD EPYC, Intel Xeon).", "rough r²SCAN bands, with their saddles and descents, in our DFT code, 11 runs (182 atoms): 543 to 3,927 s each on 8 vCPUs (AMD EPYC, Intel Xeon)."]}